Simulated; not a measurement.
{"property": "ideal shear strength", "host": "Ge", "host_structure": "diamond-cubic", "load": "shear on (1 1 1) along [1 1 -2]", "guest": "As on 1 of 16 Ge sites", "cell": "Ge15As", "series": ["The ideal strength of diamond-cubic Ge in shear on (1 1 1) along [1 1 -2], with a guest on 1 of 16 Ge sites", "The ideal strength of diamond-cubic Ge in shear on (1 1 1) along [1 1 -2], by its share of As on Ge sites"], "definition": "The crystal's (1 1 1) planes, whose normal is z, are sheared evenly towards [1 1 -2], which is x, with its atoms and the other five stresses relaxed. The guests form an ordered, neutral superlattice, whether or not so much would dissolve. Its planes of guests can set the peak, so a random solution's strength may be quite different. The ideal strength is the first peak of the true stress against the engineering strain, along a path that keeps the cell's periodicity and the symmetry that the load leaves. It is an upper bound for a crystal with no defects, and real ones usually fail far below it.", "method": "r²SCAN, PBEsol and RPBE each relaxed the crystal and followed its own path, in VASP 6.6.1 (a patched build), in a cell of 16 atoms with 216 k-points and Gaussian smearing of 0.1 eV. All values are from plane waves to 600 eV and the PAW datasets Ge_d_GW and As_d. Stresses were corrected for the basis's Pulay stress. An optimiser of ours relaxed whatever the load's symmetry leaves free, until what was left should change the stress by about 1% or 0.02 GPa, though a point, even the peak, can be some 6% high where the crystal is about to give way. The highest point was then nudged, within that symmetry, and relaxed again more tightly. A fall of under 2% or 0.1 GPa isn't counted as a peak. The peak is the highest calculated point, so its strain can be off by half a step, and its stress can be about 2% low. HSE06 is a single point at r²SCAN's peak, on 8 k-points. Its stress is the slope of its energy along that path, with r²SCAN's change to the finer mesh added, so it only estimates its own peak. The runs had no spin, and at the highest stress a start from parallel moments found no lower state. With no load, the cell was also relaxed from a shake, which found nothing over 0.015 eV lower. It was then relaxed with each unlike bond of the guest pulled open by 1 Å, which found nothing over 0.01 eV lower. The pure host's path, on its own usual k-mesh, was tested near its highest stress, and further back if it was unstable there. The test took the phonons by finite displacements (Phonopy), at the 16 wavevectors of a supercell of 32 atoms with 64 k-points, and long waves in every direction from the elastic constants under that stress. It misses instabilities at other wavevectors, and any that has healed by that strain. Wavevectors are in the conventional cell's reciprocal vectors. Gaps are those on the k-mesh. There is no spin–orbit coupling, zero-point motion or temperature.", "known_errors": "Values of this sort haven't been checked against measurements. In a sample of cases, a finer k-mesh with less smearing moved most peaks by under 1%, but several metals' by up to 7%. Where a curve pauses, the mesh can also decide whether that pause counts as the first peak, and so change the value severalfold. Single points in a second code, our DFT code, on the same structures gave most peak stresses within 2%, and all over 1 GPa within 6%. Where PBEsol's peak was estimated in the same way as HSE06's, as a test, it missed that functional's own by 1% at the median, but by over 10% in a few cases. With free carriers the first slope is less certain than the peak. On the finer mesh with less smearing it rose by 6% with B in Si, though it didn't move with Si in AlN.", "doubts": ["Some of these results are doubtful; see the notes after them."], "peak_stress_GPa": {"r2SCAN": 5.55, "PBEsol": 3.96, "RPBE": 4.31, "HSE06": 6.03}, "agreement": "The methods span 2.07 GPa, or 42% of their mean size.", "strain_at_the_peak_percent": {"r2SCAN": 38.5, "PBEsol": 28.0, "RPBE": 31.5}, "how_the_path_ends": {"r2SCAN, PBEsol and RPBE": "The stress passes through a smooth peak."}, "earlier_instability": "Whether a distortion that the path forbids sets in earlier wasn't tested. In r²SCAN, in the pure host, no tested phonon or long wave is clearly unstable at a strain of 24.5%, where the stress is 98% of its highest.", "pure_host_peak_stress_on_the_same_k_points_GPa": {"r2SCAN": 6.19, "PBEsol": 4.73, "RPBE": 4.94}, "change_from_the_pure_host_percent": {"r2SCAN": -10.3, "PBEsol": -16.4, "RPBE": -12.7}, "agreement_on_the_change": "The methods agree on the sign. They span 6.1 percentage points, or 46% of their mean size.", "unstrained_crystal": {"space_group": "F-43m (216)", "conventional_cell_to_which_the_indices_refer_as_a_mean_over_the_supercell": {"r2SCAN": {"a_ang": 5.71}, "PBEsol": {"a_ang": 5.701}, "RPBE": {"a_ang": 5.855}}, "volume_that_the_guest_adds_good_to_about_1_r2SCAN_ang3": 5.6, "structure_r2SCAN": {"cell_ang": [[-2.331, 4.038, 6.593], [-2.331, -4.038, 6.593], [4.662, 0.0, 6.593]], "atoms_ang": ["Ge 0.000 0.000 2.525", "Ge 2.342 0.000 3.289", "Ge 2.282 0.000 5.752", "Ge -1.171 -2.029 3.289", "Ge -1.141 -1.976 5.752", "Ge 1.171 -2.029 6.601", "Ge 1.162 -2.013 9.068", "Ge -1.171 2.029 3.289", "Ge -1.141 1.976 5.752", "Ge 1.171 2.029 6.601", "Ge 1.162 2.013 9.068", "Ge -2.342 0.000 6.601", "Ge -2.324 0.000 9.068", "Ge 0.000 0.000 9.890", "Ge 0.000 0.000 12.355", "As 0.000 0.000 0.000"]}}, "path_r2SCAN": {"columns": ["strain_percent", "stress_GPa", "energy_meV_per_atom", "volume_change_percent", "strain_along_z_percent", "the_Ge–Ge_bond_that_stretches_most_ang", "gap_eV"], "rows": ["0.0 | 0.0 | 0.0 | 0.0 | 0.0 | 2.464 | 0.0", "1.4 | 0.38 | 0.4 | 0.0 | 0.1 | 2.466 | 0.0", "3.5 | 0.88 | 2.3 | -0.1 | 0.3 | 2.47 | 0.0", "7.0 | 1.65 | 8.8 | -0.2 | 0.6 | 2.478 | 0.0", "10.5 | 2.44 | 19.2 | -0.6 | 0.7 | 2.485 | 0.0", "14.0 | 3.21 | 33.6 | -1.1 | 0.8 | 2.492 | 0.0", "17.5 | 3.96 | 52.0 | -1.2 | 0.9 | 2.503 | 0.0", "21.0 | 4.59 | 74.1 | -1.8 | 0.8 | 2.511 | 0.0", "24.5 | 5.04 | 98.9 | -2.2 | 0.7 | 2.519 | 0.0", "28.0 | 5.32 | 125.8 | -2.7 | 0.5 | 2.528 | 0.0", "31.5 | 5.41 | 153.8 | -3.4 | 0.2 | 2.538 | 0.0", "33.2 | 5.39 | 167.9 | -3.8 | 0.1 | 2.543 | 0.0", "35.0 | 5.44 | 182.1 | -4.3 | -0.1 | 2.546 | 0.0", "38.5 | 5.55 | 210.7 | -4.9 | -0.5 | 2.557 | 0.0", "42.0 | 5.44 | 238.7 | -5.8 | -0.7 | 2.569 | 0.0"]}, "path_PBEsol_strain_percent_and_stress_GPa": "0.0 0.0; 1.4 0.34; 3.5 0.79; 7.0 1.45; 10.5 2.12; 14.0 2.71; 17.5 3.25; 21.0 3.62; 24.5 3.88; 28.0 3.96; 29.8 3.86; 31.5 3.78", "path_RPBE_strain_percent_and_stress_GPa": "0.0 0.0; 1.4 0.37; 3.5 0.88; 7.0 1.63; 10.5 2.32; 14.0 2.93; 17.5 3.44; 21.0 3.84; 24.5 4.12; 28.0 4.28; 31.5 4.31; 35.0 4.28; 38.5 4.16", "at_the_highest_stress_r2SCAN": {"space_group": "Cm (8)", "stresses_xx_yy_zz_yz_xz_xy_GPa_tension_positive": [0.0, 0.0, 0.0, 0.0, 5.55, 0.0], "bonds_in_the_cell_with_their_lengths_unstrained_and_here_ang": ["2 Ge–Ge: 2.46 to 2.56", "2 Ge–Ge: 2.46 to 2.55", "6 Ge–Ge: 2.47 to 2.55", "1 Ge–As: 2.52 to 2.60", "2 Ge–Ge: 2.47 to 2.54", "1 Ge–As: 2.52 to 2.59", "1 Ge–Ge: 2.46 to 2.52", "3 more sets", "2 Ge–As: 2.52 to 2.50", "2 Ge–Ge: 2.47 to 2.45", "6 Ge–Ge: 2.47 to 2.44"], "structure": {"cell_ang": [[0.36, 4.127, 6.563], [0.36, -4.127, 6.563], [6.894, 0.0, 6.563]], "atoms_ang": ["Ge 1.041 0.000 2.460", "Ge 3.393 0.000 3.344", "Ge 4.392 0.000 5.653", "Ge 0.119 -2.091 3.348", "Ge 1.202 -2.074 5.665", "Ge 3.565 -2.091 6.632", "Ge 4.655 -2.071 8.940", "Ge 0.119 2.091 3.348", "Ge 1.202 2.074 5.665", "Ge 3.565 2.091 6.632", "Ge 4.655 2.071 8.940", "Ge 0.285 0.000 6.644", "Ge 1.403 0.000 8.926", "Ge 3.762 0.000 9.897", "Ge 4.847 0.000 12.209", "As -0.130 0.000 0.137"]}}, "gaps_there_on_HSE06's_mesh_eV": {"HSE06": 0.0, "r2SCAN": 0.0}, "notes_on_the_results": {"doubts": ["HSE06's estimate is rough, since on its coarser k-mesh the same estimate of r²SCAN's own stress is 5% off."]}, "run_times": ["r²SCAN relaxation of the crystal, in VASP, 2 runs (2 atoms): 35 to 154 s each on 16 vCPUs (AMD EPYC).", "r²SCAN relaxations of the crystal with its guest, in VASP (16 atoms): 2,693 s on 32 vCPUs (AMD EPYC).", "r²SCAN relaxation of the crystal, in VASP (16 atoms): 15,252 s on 32 vCPUs (AMD EPYC).", "r²SCAN relaxations along the path, in VASP, 12 runs (16 atoms): 1,757 to 6,741 s each on 32 vCPUs (AMD EPYC, Intel Xeon).", "r²SCAN relaxations along the path, in VASP, 7 runs (2 atoms): 726 to 1,581 s each on 16 vCPUs (AMD EPYC, Intel Xeon).", "r²SCAN phonons and stiffness of the unstrained crystal, in VASP (32 atoms): 3,230 s on 32 vCPUs (AMD EPYC).", "r²SCAN phonons and stiffness of the strained crystal, in VASP (32 atoms): 5,854 s on 32 vCPUs (Intel Xeon).", "r²SCAN single point at the peak, and a trial of moments, in VASP (16 atoms): 1,321 s on 32 vCPUs (AMD EPYC).", "HSE06 single point at the peak, in VASP (16 atoms): 2,684 s on 32 vCPUs (AMD EPYC).", "r²SCAN single point at the peak, in VASP (16 atoms): 129 s on 32 vCPUs (AMD EPYC).", "PBEsol relaxation of the crystal, in VASP (16 atoms): 712 s on 32 vCPUs (AMD EPYC).", "PBEsol relaxations along the path, in VASP, 7 runs (16 atoms): 1,354 to 2,754 s each on 32 vCPUs (AMD EPYC).", "PBEsol relaxation of the crystal, in VASP (2 atoms): 47 s on 16 vCPUs (AMD EPYC).", "PBEsol relaxations along the path, in VASP (2 atoms): 526 s on 16 vCPUs (AMD EPYC).", "RPBE relaxation of the crystal, in VASP (16 atoms): 1,278 s on 32 vCPUs (Intel Xeon).", "RPBE relaxations along the path, in VASP, 11 runs (16 atoms): 1,515 to 5,354 s each on 32 vCPUs (AMD EPYC, Intel Xeon).", "RPBE relaxation of the crystal, in VASP (2 atoms): 286 s on 16 vCPUs (AMD EPYC).", "RPBE relaxations along the path, in VASP (2 atoms): 551 s on 16 vCPUs (AMD EPYC)."]}